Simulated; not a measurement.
{"formula": "YIrF7", "space_group": "P2_1/c", "property": "magnetic ground state among collinear orders", "method": {"name": "r²SCAN", "program": "The DFT code, and the DFT code for spin–orbit coupling, in r²SCAN's locally collinear form", "known_error": "On insulators without a U in our tests, it told rightly whether a magnet has a net moment or is an antiferromagnet in 124 of 135, missed measured ordered moments by 0.4 μB on average, and gave an order to 9 of 22 that really have none. Its competing phases and elements may have used one too. Put on one zero, their energies agreed within 0.13 meV per atom in nine of ten, but about one magnetic run in fifty ended in another state."}, "notes": ["The moments are spins alone, and a site's is that within a sphere whose radius is about 0.4 of its atom's shortest bond. That holds only a third to three quarters of a 4d or 5d ion's spin.", "A label such as F1 counts that element's sites, in the structure's order.", "The values with spin–orbit coupling rest on a further run, with no atom moved and the spins started along c. All the others leave it out.", "The magnetic orders were compared without spin–orbit coupling, which is strong on Ir, and can change which is lowest."], "caution": "Some of these results are doubtful; see the notes after them.", "structure": {"cell": {"a": 8.79, "b": 5.517, "c": 11.79, "beta": 117.02}, "sites": [["Y", "4e", 0.1874, 0.2351, 0.2656], ["Ir", "4e", 0.2722, 0.7437, 0.0437], ["F", "4e", 0.028, 0.7437, 0.9503], ["F", "4e", 0.0296, 0.5885, 0.7302], ["F", "4e", 0.2527, 0.5538, 0.1736], ["F", "4e", 0.2728, 0.0377, 0.1389], ["F", "4e", 0.2795, 0.0578, 0.4551], ["F", "4e", 0.293, 0.5633, 0.416], ["F", "4e", 0.4835, 0.2377, 0.3586]], "relaxed_in": "r²SCAN", "starting_structure": "a guess, made by putting other elements into another crystal's structure, and relaxing or resizing it with learned potentials"}, "values": {"magnetic_order": "antiferromagnetic", "kind_of_order_is_decided_in_this_method": false, "net_moment_μB_per_formula_unit": 0.0, "site_moments_μB": {"Ir": [0.5, -0.5], "F1": [0.06, -0.06], "F3": [0.05, -0.05], "F6": [0.06, -0.06], "F7": [0.06, -0.06]}, "with_spin_orbit": {"sizes_of_spin_moments_μB": {"Ir": 0.07}}, "without_it_on_the_same_k_points": {"sizes_of_spin_moments_μB": {"Ir": 0.51}}, "list_of_orders": [{"order": "spins opposed in none of the Ir–Ir pairs at 5.17 Å, none at 5.24 Å, all at 5.30 Å and none at 5.44 Å", "energy_meV_per_magnetic_atom": -1.0}, {"order": "the ground state's order (spins opposed in all of the Ir–Ir pairs at 5.17 Å, all at 5.24 Å, all at 5.30 Å and none at 5.44 Å)", "energy_meV_per_magnetic_atom": -0.9}, {"order": "spins opposed in none of the Ir–Ir pairs at 5.17 Å, all at 5.24 Å, none at 5.30 Å and half at 5.44 Å", "energy_meV_per_magnetic_atom": -0.5}, {"order": "spins opposed in all of the Ir–Ir pairs at 5.17 Å, none at 5.24 Å, none at 5.30 Å and half at 5.44 Å", "energy_meV_per_magnetic_atom": -0.5}, {"order": "parallel spins", "energy_meV_per_magnetic_atom": 0}]}, "ground_state": {"method": "r²SCAN", "program": "The DFT code, and the DFT code for spin–orbit coupling, in r²SCAN's locally collinear form", "energy_above_hull_meV_per_atom": 0}, "notes_on_the_results": {"notes": ["By their coarse meshes of k-points, the list's energies can be several meV off.", "The magnetic order is undecided, since the lowest states are too close to rank with confidence. One of them has a net moment of 1.0 μB per formula unit, and the values are for another. Spins are opposed in all of the Ir–Ir pairs at 5.17 Å and in all at 5.24 Å. The spins form alternating (1 0 −1) layers, 4.2 Å apart.", "This is the lowest state found from 14 collinear starts. The list's distances and energies, per Ir, are from rougher runs with fewer k-points, on the structure relaxed from parallel spins. With the full k-points, and relaxed only where that promised a gain, this state lies 0.9 meV per Ir below parallel spins. Relaxing this order promised next to no gain, so its structure is the one to which the parallel start relaxed. The order that is lowest in the list has no final run to set against this one, so the pattern of the opposed spins is in doubt. The gap depends on the order: in r²SCAN and on the same k-points, another state, with a net moment of 1.0 μB per formula unit, has a gap that is 0.15 eV narrower. The list leaves out further states, from 0.0 up.", "Without a U, the gap in r²SCAN of a compound with moments on an open d shell can be several times too narrow.", "The two runs' gaps are 0.75 eV with the coupling and 0.67 eV without it, and the gap that is given adds that change to the ground state's own. With the coupling, single spins ended up to 50° from their starting order and axis, so its changes include that.", "With spin–orbit coupling, Ir's spin density can point many ways within each atom, and r²SCAN has no unique form for that. The run with it takes the locally collinear form, which follows the spin's direction at each point. The gap and Ir's spin can depend strongly on that choice, and on the code. The projected form, which is the DFT code's default and takes only the spin along one axis, tends to give narrower gaps, and the multicollinear form wider ones. None is known to be the most accurate.", "The integral of the spin density's size, whatever its direction, is 1.07 μB per formula unit with the coupling and 1.07 without it."]}}